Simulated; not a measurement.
{"series": "Paramagnetic Re on a cation's site, where that cation's formal charge and the defect's charge add to +3, with S = 1", "what_changes": "the host or the site, and with them perhaps the atom that holds the spin", "about": "These values are gathered from the members' own records, and the series may have further members that aren't given here. A pair of members is compared in the methods that have both. The methods disagree on it if two put it in opposite orders, each by more than any stated margin, and it's otherwise too close to tell if one is within that margin. Signs are counted likewise. A percentage is null where the mean size is within the margin. Agreement between methods doesn't show that they're right.", "quantities": [{"quantity": "the net spin in the space that is nearer to the guest than to any other atom, in electrons", "methods_and_checks": ["These are calculated by DFT in VASP, in HSE06, a dielectric-dependent PBE0, r²SCAN and PBEsol, all at HSE06's static structure, with no spin–orbit coupling. Even in the hybrids, a small isotropic part can be off by tens of per cent or more for that reason, as each record's tests on radicals show. Each cell has one k-point. For the same spin density a coupling goes as 1/S. Against measured couplings, HSE06's median error in size was 7% for nuclei other than transition-metal guests' own, which passed our check, and 39% for those, which missed it: d³ and d⁵ ions were too small, and the d⁷ and d⁸ ions of Co, Ni and Cu too large."], "members": [{"member": "Re_Al(0) in α-Al₂O₃", "HSE06": 1.545, "DD-PBE0": 1.559, "r²SCAN": 1.521, "PBEsol": 1.462}, {"member": "Re_Mg(+1) in rock-salt MgO", "HSE06": 1.544, "DD-PBE0": 1.563, "r²SCAN": 1.512, "PBEsol": 1.444}], "agreement": {"margin": 0.02, "all methods": {"on_each_member's_sign": {"agree": 2, "disagree": 0}, "on_each_pair's_order": {"agree": 0, "disagree": 0, "too_close_to_tell": 1}}, "DD-PBE0 against HSE06": {"on_each_member's_sign": {"agree": 2, "disagree": 0}, "on_each_pair's_order": {"agree": 0, "disagree": 0, "too_close_to_tell": 1}, "mean_difference": 0.0165, "mean_absolute_difference_as_percent_of_the_mean_size": 1.1, "mean_absolute_difference_in_changes_between_members_as_percent_of_their_mean_size": null}, "r²SCAN against HSE06": {"on_each_member's_sign": {"agree": 2, "disagree": 0}, "on_each_pair's_order": {"agree": 0, "disagree": 0, "too_close_to_tell": 1}, "mean_difference": -0.028, "mean_absolute_difference_as_percent_of_the_mean_size": 1.8, "mean_absolute_difference_in_changes_between_members_as_percent_of_their_mean_size": null}, "PBEsol against HSE06": {"on_each_member's_sign": {"agree": 2, "disagree": 0}, "on_each_pair's_order": {"agree": 0, "disagree": 0, "too_close_to_tell": 1}, "mean_difference": -0.0915, "mean_absolute_difference_as_percent_of_the_mean_size": 5.9, "mean_absolute_difference_in_changes_between_members_as_percent_of_their_mean_size": null}}}]}